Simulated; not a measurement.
{"series": "Adsorption of RuCp2 on bare Al₂O₃", "what_changes": "its form and face", "about": "These values are gathered from the members' own records, and the series may have further members that aren't given here. A pair of members is compared in the methods that have both. The methods disagree on it if two put it in opposite orders, each by more than any stated margin, and it's otherwise too close to tell if one is within that margin. Signs are counted likewise. A percentage is null where the mean size is within the margin. Agreement between methods doesn't show that they're right.", "quantities": [{"quantity": "adsorption energy, in eV", "methods_and_checks": ["Plane-wave PAW DFT, with one adsorbate in a periodic slab's cell. A learned potential proposed the poses, r²SCAN+rVV10 relaxed the best, and the other functionals took its lowest structure, which they relaxed again on metals and left as it was elsewhere, so another form may be lower in them. Each value is for the lowest structure found in which the adsorbate stays whole, counted from the clean slab and the free adsorbate, and is negative for binding. A member that reacted in every start, or in effect in its lowest structure, is missing. Reactions weren't searched for and no barrier was calculated, so a member with no remark on a lower product may be only metastable too. Members can also differ in their cell, as each one's coverage shows, and unlike surfaces in their slab's thickness and in how fully they're ended."], "members": [{"member": "bare α-Al₂O₃(0001)", "note": "0.7 per nm²; Ru bonded to the surface's Al at 2.88 Å; its class is unchecked against measurements", "r²SCAN+rVV10": -1.36, "rev-vdW-DF2": -1.19, "RPBE-D3": -1.41, "HSE06-D3": -1.55, "ωB97M-V": -1.44}, {"member": "bare α-Al₂O₃(1-102)", "note": "0.8 per nm²; no bond to the surface; its class is unchecked against measurements", "r²SCAN+rVV10": -0.8, "rev-vdW-DF2": -0.64, "RPBE-D3": -0.77, "HSE06-D3": -0.98, "ωB97M-V": -0.89}, {"member": "bare amorphous Al₂O₃", "note": "0.9 per nm²; Ru bonded to the surface's Al at 2.64 Å, with 1 Al–O bond of the slab opened; its class is unchecked against measurements. ", "rev-vdW-DF2": -1.15, "RPBE-D3": -1.27, "HSE06-D3": -1.25, "ωB97M-V": -1.28}]}]}